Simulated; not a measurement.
{"formula": "HgH2P4O12", "space_group": "P2_1/c", "property": "Bader charges", "method": {"name": "r²SCAN, with Bader's analysis of the density", "program": "our DFT code", "known_error": "In our tests on over 100 crystals, our DFT code's and VASP's mean charges of an element differed by 0.01 e in the median, and by about 0.3 e at most, in perchlorates, where our DFT code's match a calculation with all the electrons."}, "notes": ["Sites are numbered by element in the order of the structure's list, and are given only where an element's atoms differ by 0.05 e or more.", "A Bader charge is not an oxidation state: in a salt it's usually smaller, and in an alloy it also counts how the atoms share the space.", "Our own script averages the atoms' charges, and gives any maximum of the density on a bond between two like atoms of a non-metal or metalloid to those atoms.", "The values leave out spin–orbit coupling.", "The remaining notes are on the crystal's structure and ground state.", "The gap in r²SCAN is typically 20 to 30% too narrow, by our tests."], "values": {"mean_charges_e": {"Hg": 1.37, "H": 0.69, "P": 3.88, "O": -1.52}, "charges_of_unlike_sites_e": {"O1": -1.49, "O2": -1.48, "O3": -1.49, "O4": -1.47, "O5": -1.6, "O6": -1.6}, "mean_basin_volumes_Å3": {"Hg": 18.2, "H": 1.2, "P": 2.9, "O": 16.8}}, "structure": {"cell": {"a": 5.59, "b": 9.692, "c": 8.917, "beta": 91.5}, "sites": [["Hg", "2a", 0, 0, 0], ["H", "4e", 0.1882, 0.0484, 0.331], ["P", "4e", 0.2846, 0.7102, 0.8095], ["P", "4e", 0.3858, 0.2284, 0.4328], ["O", "4e", 0.1218, 0.6993, 0.3921], ["O", "4e", 0.1709, 0.1386, 0.3904], ["O", "4e", 0.1914, 0.5797, 0.7404], ["O", "4e", 0.3375, 0.1227, 0.9476], ["O", "4e", 0.4127, 0.6976, 0.1854], ["O", "4e", 0.4939, 0.1614, 0.5826]], "relaxed_in": "r²SCAN", "starting_structure": "a guess, made by putting other elements into another crystal's structure, and relaxing or resizing it with learned potentials"}, "ground_state": {"method": "r²SCAN", "program": "our DFT code", "energy_above_hull_meV_per_atom": 4, "magnetic_order": "none"}, "notes_on_the_results": {"notes": ["The basins leave out 3% of the cell, where the density is under 0.001 electrons per bohr³."]}, "run_times": {"this_property": ["Our DFT code, r²SCAN single point with Bader charges (38 atoms, 84 k-points): 19 s on 16 vCPUs (AMD EPYC)."]}}